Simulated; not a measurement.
{"formula": "GdOAt", "space_group": "P4/nmm", "property": "magnetic ordering temperature, exchange couplings and magnons", "method": {"name": "r²SCAN+rVV10 fit to collinear orders' energies, with a classical Monte Carlo", "program": "The DFT code and UppASD 6.0.2", "known_error": "Our tests had too few crystals with such spins to give its error."}, "notes": ["The couplings are from the energies of collinear orders, with the relaxed crystal held. 14 runs were made, in cells of up to 24 atoms. The k-meshes have 16 to 64 points.", "The Curie–Weiss temperature is much rougher than an ordering temperature, and can have the wrong sign where couplings compete.", "A coupling's neighbours are the number of such pairs that an atom of its first site has, on average.", "With the same couplings, quantum spins S would have mean-field and Curie–Weiss temperatures (S + 1)/S times as large as these classical ones.", "The model leaves out the spins' dipolar energy, which matters where they order at a few kelvin.", "The values leave out spin–orbit coupling.", "The remaining notes are on the crystal's structure and ground state.", "Nearly all the compounds of At from which the hull is built are copies of like elements' compounds, so a missing competing phase is likelier than usual.", "Spin–orbit coupling, left out unless a result names it, is strong in At. In our r²SCAN tests it raised four astatides' formation energies by 0.2 eV per At atom, lowered KAtF₄'s by as much, and narrowed the astatides' gaps by up to 0.9 eV.", "The gap in r²SCAN+rVV10 is typically 20 to 30% too narrow, by our tests.", "With spin–orbit coupling a gap in r²SCAN+rVV10 is usually too narrow, so it needn't be nearer the real one than the gap without.", "r²SCAN+rVV10 can choose the wrong magnetic order, or give one to a crystal that really has none."], "caution": "Some of these results are doubtful; see the notes after them.", "values": {"neel_temperature_K": 3.1, "mean_field_temperature_K": 13, "curie_weiss_temperature_K": -29, "model_keeps_the_order": true, "magnon_bandwidth_meV": 0.97, "fastest_magnon_speed_km_per_s": 0.24, "mean_spins_with_what_they_induce_μB": {"Gd": 7.0}, "chief_couplings": [{"pair": "Gd–Gd", "distance_Å": 3.59, "neighbours": 4, "spins": "opposed", "J_meV": -1.36}, {"pair": "Gd–Gd", "distance_Å": 4.0, "neighbours": 4, "spins": "parallel", "J_meV": -0.51}]}, "structure": {"origin_choice": 2, "cell": {"a": 4.003, "c": 9.485}, "sites": [["Gd", "2c", 0.25, 0.25, 0.116], ["O", "2a", 0.75, 0.25, 0], ["At", "2c", 0.25, 0.25, 0.6743]], "relaxed_in": "r²SCAN+rVV10", "starting_structure": "a guess, made by putting other elements into another crystal's structure, with its cell estimated from like compounds, by learned potentials and a fit to DFT's volumes"}, "ground_state": {"method": "r²SCAN+rVV10", "program": "dft", "energy_above_hull_meV_per_atom": 0, "magnetic_order": "antiferromagnetic"}, "notes_on_the_results": {"notes": ["They are fitted to E = −Σ J e·e over pairs of unit vectors, so a positive J favours parallel spins. There are 5 couplings, out to 7.8 Å, which take in those of longer bonds. Of the couplings, 3 are too small to tell from none, and taken as none. The fit misses the energies by 0.03 meV per spin, where those energies span 5.5 meV per spin.", "All of one atom's couplings add up to: Gd +3.40 meV. In such a sum each counts as positive where it favours this order. In the model, parallel spins lie 5.4 meV per spin above this order, with the structure held.", "In the model this order is stable against every small turn, so no spiral, canting or other order lies lower.", "In one direction its order has next to no stiffness, since its layers or chains are hardly coupled or since couplings cancel, and a lone layer or chain of such spins never quite orders. So the Monte Carlo's figure is only an estimate: the temperature at which the order spreads across the finite sample that was simulated, or across one of its layers. Whether and where the real crystal orders would depend on its anisotropy and on quantum fluctuations, which are left out. Couplings that oppose this order cancel 37% of those that favour it. The Monte Carlo's figure is sensitive to errors in that share.", "The magnons are from linear spin-wave theory without anisotropy. The long waves' speed in the slowest direction couldn't be settled."]}, "run_times": {"this_property": ["r²SCAN+rVV10 single point, 14 runs (spin-polarised): from 34 s (12 atoms, 32 k-points) to 7.2 min (24 atoms, 16 k-points) on 4 vCPUs, summing to 38 min.", "UppASD, classical Heisenberg Monte Carlo temperature scan with the model's ground state and spin waves (2 spins and 8 couplings per cell, supercells of some thousands of spins): 29 s on 16 vCPUs (AMD EPYC).", "Together these used 2.7 vCPU-hours."]}}